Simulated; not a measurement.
{"film": "amorphous In–Ga oxide (In:Ga = 1:1)", "defect": "an added N₂ molecule", "series": "N₂ molecules in amorphous In–Ga oxide (In:Ga = 1:1), from site to site", "method": "Plane-wave PAW DFT in our DFT code, at the one k-point (¼, ¼, ¼) and at the film's own fixed lattice. r²SCAN found the structures, with the middle of a smooth cutoff at 330 eV in the searches and then at 540 eV. HSE06, DD-PBE0 and HISS are single points at those structures, at 510 eV. DD-PBE0 has 1/ε∞ = 0.275 of exact exchange, by the film's calculated ε∞, and HISS is a double range-separated hybrid. An even number of electrons was relaxed without spin, and then tested for a lower magnetic state in r²SCAN, but not in the hybrids. \"HSE06, relaxed\" is no single point, but has each structure converged again in HSE06. At each charge DFT relaxed starting structures about the site. Where a first round of those gave a form of the wanted sort, with an even number of electrons, a learned potential proposed more. The lowest form of that sort was taken, which needn't be the lowest in the cell. Where hops were searched, it then settled, step by step, into any lower minimum that it reaches with its charge kept, either over less than 0.2 eV or, if that minimum is no hop away, by a way no higher than its lowest hop. The film wasn't annealed about it. Only whole, neutral N₂ was searched. The first starts lay within about 3.5 Å of the chosen O, and were followed wherever they relaxed to. No dispersion correction was added, which would lower a molecule's energy in the film. Its turning and rattling are treated as harmonic vibrations, which is crude in a wide void. A formation energy counts from the free molecule at rest. The edges are from a 2×2×2 mesh through Γ. Electrons that spread over more than a quarter of the atoms are the band's, and give no value. Atoms' charges and spins, lengths and harmonic wavenumbers are r²SCAN's, the last with all but the defect's own atoms held. A free energy adds the ideal gases, those atoms' modes and an O₂'s spin states, less the chosen O's three modes for each O of the film that those atoms include or replace, and no other change in the film's vibrations or edges. To see whether the glass itself had relaxed, each of r²SCAN's forms was undone and relaxed, which can miss a gain. A form one hop away wasn't, and may include one. It's the end of a hop that was recorded, and others may end lower. In, Ga and Zn count as bonded to O, F or N within 2.65, 2.35 and 2.5 Å, and to Cl within 0.35 more. Two anions are bonded within 2.1 Å, or 2.3 with Cl. A metal's count of O leaves out an added O₂. Its bond to O is broken or made if it passes that length by 0.15 Å on both sides. Coordinates are in Å from the middle of the defect's anions, or from the O that has most of a lone hole, as are a form's distances to the chosen site and to other forms. The film's change leaves out any atom that is added or taken out, with its bonds.", "film's_making": "The film is modelled by 8 cubic, periodic and stoichiometric cells of 180 atoms, with no surface and no hydrogen of their own. A learned potential cooled each from a melt, at 10 K/ps from 1,900 to 700 K, at no pressure. r²SCAN relaxed the cells to zero pressure, though a cube keeps a shear stress of about 1 GPa, and aged them: it put a vacancy (neutral, and +2) or a proton at each O, or a hydride beside each metal atom, relaxed, undid that and relaxed again, and kept any form that was over 0.04 eV lower with no O–O or metal–metal bond. A wider search can still find lower ones. A sputtered or ALD film isn't made so, and its structure may differ.", "known_errors": "At 30 sites of ten such defects in three compositions, r²SCAN's search was repeated with up to twice the starts and other random shakes. Of their 55 forms, 51 kept their energy within 0.05 eV. The other four differed by 0.3 to 0.5 eV (20 to 35% of r²SCAN's mean gap), two each way, so a search can miss a lower form. In cells four times as large, relaxed again in r²SCAN at the lower cutoff and with no new search, 55 formation energies moved by 0.13 eV, and 39 levels by 0.12 (root mean squares; both about 9% of that gap). Those of charged added O, of two holes and of two trapped electrons moved by up to 0.5. At the same structures, 16 r²SCAN levels differed in VASP by 0.04 eV, and 47 formation energies by 0.08 (root mean squares; 3 and 6% of that gap).", "lab_check": "No energy or level of this defect in an amorphous film was compared with a measurement, so those and their trends with composition are unchecked.", "cell": {"atoms": "In36 Ga36 O108", "side_Å": 13.23, "film's_density_g/cm³": 6.02}, "site": "cell 6, site 174, an O that was chosen beside its cell's widest void", "cell's_gap_eV": {"r²SCAN": 1.8, "HSE06": 2.84, "DD-PBE0": 3.78, "HISS": 3.79, "HSE06, relaxed": 2.9}, "charges": [{"charge": "0", "starting_structures": "27", "it_is": "an N₂ molecule", "bonds": ["N–N at 1.092 Å"], "its_anions": [{"atom": "N", "its_metals_(and_how_many_O_each_has)": "In at 2.60 Å (4 O)", "Bader_charge_e": 0.0}, {"atom": "N", "its_metals_(and_how_many_O_each_has)": "Ga at 2.28 Å (5 O)", "Bader_charge_e": -0.07}], "from_the_chosen_site_Å": 2.8, "film's_change": {"furthest_move": "O by 0.21 Å"}, "atoms_within_3.5_Å_xyz": "N -0.34 -0.12 -0.41; N 0.34 0.12 0.41; O 2.55 0.71 -0.69; Ga 0.97 1.12 2.37; O -0.97 -2.65 -0.04; O -1.91 2.11 -0.43; In -2.53 0.59 -1.60; O 0.25 -0.60 3.03; O -0.76 1.70 2.54; O 2.41 -1.98 0.48; O 0.47 2.51 -1.95; O 1.11 -2.03 -2.25; O 1.76 2.51 1.21; O -3.22 -0.85 -0.20; In 2.80 -1.22 -1.44; O -1.37 -0.08 -3.19; In 0.92 -3.34 0.44", "its_own_atoms'_wavenumbers_cm⁻¹": [2412, 285, 242, 208, 189, 171], "formation_energy_eV": {"r²SCAN": 0.49, "HSE06": 0.86, "DD-PBE0": 0.83, "HISS": 0.73, "HSE06, relaxed": 0.85}, "to_add_for_a_free_energy_eV": {"against": "1 bar of N₂", "100 °C": 0.63}}], "note_on_the_runs": "A run of rough relaxations has up to four, with the time of all and the steps of the longest.", "run_times": ["rough r²SCAN relaxations of a search, in our DFT code, 8 runs (180 to 182 atoms): 104 to 1,057 s each on 4 vCPUs (AMD EPYC).", "relaxations with a learned potential, and not DFT (182 atoms): 7 s on one shared H100.", "r²SCAN relaxation and single point, in our DFT code, 2 runs (180 to 182 atoms): 233 to 306 s each on 8 vCPUs (AMD EPYC).", "single points in HSE06, DD-PBE0, HISS, with the search for lower states, in our DFT code (182 atoms): 47 s on one H100.", "HSE06 relaxation and single point, in our DFT code (182 atoms): 27 s on one H100.", "r²SCAN force constants by finite differences, in our DFT code, 2 runs (180 to 182 atoms): 233 to 542 s each on 8 vCPUs (AMD EPYC).", "the molecule N₂ in each method, with its modes, in our DFT code (2 atoms): 189 s on 8 vCPUs (AMD EPYC).", "rough r²SCAN relaxations of a search, in our DFT code (180 atoms): 53 s on 8 vCPUs (AMD EPYC).", "single points in HSE06, DD-PBE0, HISS, with the search for lower states, in our DFT code (180 atoms): 57 s on one H200.", "HSE06 relaxation and single point, in our DFT code (180 atoms): 28 s on one H200.", "single points in r²SCAN, HSE06, DD-PBE0, HISS, with the search for lower states, in our DFT code (180 atoms): 139 s on one H200.", "single points in HSE06, with the search for lower states, in our DFT code (180 atoms): 39 s on one H200."]}